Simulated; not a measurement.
{"formula": "Fr3Al2H9", "space_group": "P6_3/mmc", "property": "band gap", "method": {"name": "HSE06, without phonons or spin–orbit coupling, but for the values that name the coupling", "program": "dft", "known_error": "In our tests on crystals other than halides to which it gave 4 to 6 eV, HSE06 missed 14 measured band gaps by 0.4 eV on average, nearly always too narrow, and 28 edges of absorption by as much, either way."}, "notes": ["HSE06's band edges were sought on its k-mesh, at points where the ground state's bands lie at or near their edges, and where its own levels pointed to a narrower gap. So a place that symmetry doesn't fix is usually taken from those bands, and is only rough.", "The change that spin–orbit coupling makes to the gap is from HSE06 made self-consistent with it.", "Coordinates of k are in the reciprocal axes of the conventional cell.", "The remaining notes are on the crystal's structure and ground state.", "Nearly all the compounds of Fr from which the hull is built are copies of like elements' compounds, so a missing competing phase is likelier than usual."], "values": {"band_gap_eV": 4.05, "gap_type": "indirect", "valence_top_at": "M", "conduction_bottom_at": "near k = (0, 0, 0.44)", "least_direct_gap_eV": 4.12, "least_direct_gap_at": "near k = (0, 0, 0.44)", "band_gap_with_spin_orbit_eV": 4.05, "gap_type_with_spin_orbit": "indirect, but nearly direct", "least_direct_gap_with_spin_orbit_eV": 4.07}, "structure": {"cell": {"a": 6.409, "c": 14.974}, "sites": [["Fr", "2b", 0, 0, 0.25], ["Fr", "4f", "1/3", "2/3", 0.0836], ["Al", "4f", "1/3", "2/3", 0.6635], ["H", "6h", 0.5473, 0.0946, 0.25], ["H", "12k", 0.2011, 0.4022, 0.6082]], "relaxed_in": "r²SCAN", "starting_structure": "a guess, made by putting other elements into another crystal's structure, with its cell estimated from like compounds, by learned potentials and a fit to DFT's volumes"}, "ground_state": {"method": "r²SCAN", "program": "dft", "energy_above_hull_meV_per_atom": 0, "band_gap_eV": 3.56, "band_gap_with_spin_orbit_eV": 3.56, "magnetic_order": "none"}, "run_times": {"this_property": ["HSE06 single point with band energies, 2 runs (28 atoms, 18 k-points): 20 s (bands at 2 k-points) and 22 s (bands at 3 k-points) on 32 vCPUs (Intel Xeon).", "HSE06+SOC single point with band energies (28 atoms, 18 k-points, bands at 2 k-points): 45 min on 32 vCPUs (Intel Xeon).", "Together these used 24 vCPU-hours."]}}